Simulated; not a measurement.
{"formula": "Hf(SeO3)2", "space_group": "P2_1/c", "property": "phonon spectrum", "method": {"name": "harmonic phonons by finite displacements in r²SCAN", "program": "The DFT code for the forces and phonopy 4.13 for the interpolation, with our own scripts for the force constants and sums", "known_error": "In our tests of r²SCAN on insulators without moments, the highest optical frequency at Γ, without any longitudinal shift, was typically 1.3% from the measured one (91 crystals) and the entropy at 298 K 1.2% (62), with nine in ten within about 6 and 4%, but one soft polar mode was 30% too low."}, "notes": ["The force constants are from frozen waves at 8 distinct wavevectors, on a superlattice that is at least 9 Å across.", "The LO–TO splitting is from Born charges and ε∞ found by perturbation theory with r²SCAN.", "The sums over the modes are given whether or not the crystal survives to each temperature, and leave out anharmonicity and thermal expansion.", "An instability between the calculated wavevectors could be missed, as could a weak one to a uniform strain.", "The Debye temperature is that of a Debye spectrum with the same mean frequency, and can lie far from the usual one, which rests on the sound waves.", "The dispersion's lines are in the reciprocal axes of the conventional cell, and run from Γ up to the wave that doubles the primitive cell. A point with * is interpolated, which is least sure for the lowest branches, and can make a real mode imaginary. At ζ = 0 the longitudinal modes have their shift for that direction. On a superlattice under 10 Å across, a low mode with * can be off by half or more, as one was in our test of HfVGe. Here the interpolation may well make the lowest modes too soft.", "Wavevectors q are in the reciprocal axes of the conventional cell.", "The values leave out spin–orbit coupling.", "The remaining notes are on the crystal's structure and ground state.", "The gap in r²SCAN is typically 20 to 30% too narrow, by our tests."], "caution": "Some of these results are doubtful; see the notes after them.", "values": {"has_imaginary_modes": false, "highest_frequency_cm-1": 938, "optical_frequencies_at_gamma_cm-1": [25, 51, 52, 80, 80, 96, 106, 110, 136, 139, 147, 150, 153, 157, 163, 169, 190, 192, 195, 262, 262, 267, 285, 297, 301, 304, 323, 342, 349, 351, 370, 376, 380, 394, 396, 473, 481, 484, 504, 682, 692, 708, 726, 729, 729, 737, 875, 878, 899, 924, 937], "frequencies_at_zone_boundary_cm-1": {"q = (0, 1/2, 0)": [20, 20, 50, 50, 64, 64, 78, 78, 97, 97, 120, 120, 142, 142, 148, 148, 169, 169, 183, 183, 192, 192, 268, 268, 278, 278, 302, 302, 321, 321, 347, 347, 362, 362, 376, 376, 398, 398, 477, 477, 499, 499, 701, 701, 728, 728, 729, 729, 858, 858, 907, 907, 931, 931], "q = (0, 1/2, 1/2)": [36, 36, 44, 44, 59, 59, 80, 80, 98, 98, 135, 135, 140, 140, 148, 148, 163, 163, 180, 180, 190, 190, 257, 257, 267, 267, 311, 311, 316, 316, 359, 359, 361, 361, 379, 379, 396, 396, 484, 484, 494, 494, 689, 689, 721, 721, 724, 724, 841, 841, 900, 900, 934, 934], "q = (1/2, 0, 0)": [38, 45, 56, 59, 71, 80, 82, 93, 100, 104, 120, 130, 134, 136, 142, 153, 158, 174, 186, 188, 198, 202, 252, 257, 264, 278, 298, 309, 310, 320, 357, 362, 363, 367, 374, 376, 379, 384, 474, 485, 494, 497, 687, 699, 701, 724, 735, 735, 862, 870, 888, 897, 922, 935], "q = (0, 0, 1/2)": [38, 38, 50, 50, 64, 64, 84, 84, 110, 110, 132, 132, 132, 132, 143, 143, 163, 163, 167, 167, 199, 199, 260, 260, 274, 274, 309, 309, 324, 324, 354, 354, 370, 370, 380, 380, 395, 395, 480, 480, 498, 498, 699, 699, 720, 720, 725, 725, 829, 829, 898, 898, 935, 935], "q = (1/2, 1/2, 0)": [39, 39, 54, 54, 76, 76, 94, 94, 108, 108, 131, 131, 136, 136, 144, 144, 164, 164, 180, 180, 201, 201, 255, 255, 262, 262, 304, 304, 318, 318, 363, 363, 367, 367, 379, 379, 381, 381, 481, 481, 496, 496, 697, 697, 710, 710, 733, 733, 865, 865, 886, 886, 934, 934], "q = (1/2, 1/2, 1/2)": [47, 47, 60, 60, 61, 61, 78, 78, 123, 123, 131, 131, 136, 136, 152, 152, 166, 166, 175, 175, 200, 200, 255, 255, 273, 273, 307, 307, 312, 312, 358, 358, 368, 368, 380, 380, 387, 387, 485, 485, 490, 490, 692, 692, 716, 716, 736, 736, 863, 863, 881, 881, 937, 937], "q = (1/2, 0, 1/2)": [50, 50, 54, 54, 69, 69, 92, 92, 117, 117, 129, 129, 142, 142, 150, 150, 159, 159, 181, 181, 199, 199, 252, 252, 271, 271, 308, 308, 322, 322, 356, 356, 371, 371, 377, 377, 386, 386, 480, 480, 492, 492, 698, 698, 714, 714, 734, 734, 856, 856, 893, 893, 932, 932]}, "dispersion_cm-1": {"(ζ, 0, 0)": {"ζ = 0": [0, 0, 0, 25, 51, 52, 80, 81, 96, 106, 110, 137, 139, 148, 150, 153, 163, 169, 174, 190, 192, 207, 262, 262, 280, 285, 301, 304, 323, 332, 349, 351, 356, 370, 377, 380, 394, 396, 473, 484, 484, 504, 682, 708, 726, 726, 729, 737, 858, 875, 897, 899, 924, 937], "ζ = 1/4*": [35, 42, 53, 61, 63, 78, 86, 90, 104, 114, 121, 127, 127, 136, 138, 142, 162, 174, 179, 189, 195, 199, 252, 267, 270, 280, 304, 308, 317, 321, 351, 356, 358, 369, 377, 378, 387, 392, 474, 485, 488, 501, 685, 713, 714, 724, 726, 733, 863, 865, 896, 899, 923, 935], "ζ = 1/2": [38, 45, 56, 59, 71, 80, 82, 93, 100, 104, 120, 130, 134, 136, 142, 153, 158, 174, 186, 188, 198, 202, 252, 257, 264, 278, 298, 309, 310, 320, 357, 362, 363, 367, 374, 376, 379, 384, 474, 485, 494, 497, 687, 699, 701, 724, 735, 735, 862, 870, 888, 897, 922, 935]}, "(0, ζ, 0)": {"ζ = 0": [0, 0, 0, 29, 51, 52, 80, 84, 96, 106, 111, 136, 139, 147, 152, 153, 157, 163, 176, 192, 195, 201, 262, 267, 277, 285, 297, 304, 323, 324, 342, 351, 352, 371, 376, 380, 394, 396, 473, 481, 494, 504, 692, 704, 726, 729, 729, 737, 847, 878, 899, 908, 924, 937], "ζ = 1/4*": [11, 26, 35, 37, 58, 58, 73, 82, 92, 111, 114, 129, 135, 145, 150, 156, 157, 170, 176, 188, 193, 198, 264, 270, 274, 284, 298, 304, 322, 322, 344, 349, 355, 371, 373, 379, 396, 397, 474, 480, 495, 502, 695, 704, 727, 728, 729, 734, 850, 870, 903, 907, 926, 935], "ζ = 1/2": [20, 20, 50, 50, 64, 64, 78, 78, 97, 97, 120, 120, 142, 142, 148, 148, 169, 169, 183, 183, 192, 192, 268, 268, 278, 278, 302, 302, 321, 321, 347, 347, 362, 362, 376, 376, 398, 398, 477, 477, 499, 499, 701, 701, 728, 728, 729, 729, 858, 858, 907, 907, 931, 931]}, "(0, 0, ζ)": {"ζ = 0": [0, 0, 0, 25, 51, 52, 80, 90, 96, 106, 110, 139, 141, 149, 150, 153, 157, 163, 169, 190, 192, 196, 262, 262, 269, 285, 301, 304, 323, 325, 349, 351, 370, 376, 380, 380, 394, 396, 473, 484, 497, 504, 682, 708, 713, 726, 729, 737, 795, 875, 899, 900, 924, 937], "ζ = 1/4*": [22, 34, 35, 38, 59, 60, 80, 82, 104, 109, 115, 136, 138, 144, 146, 151, 159, 162, 168, 179, 192, 201, 258, 265, 267, 282, 306, 306, 323, 324, 351, 352, 366, 376, 380, 381, 394, 395, 475, 483, 497, 502, 687, 710, 711, 724, 727, 731, 805, 858, 899, 899, 929, 937], "ζ = 1/2": [38, 38, 50, 50, 64, 64, 84, 84, 110, 110, 132, 132, 132, 132, 143, 143, 163, 163, 167, 167, 199, 199, 260, 260, 274, 274, 309, 309, 324, 324, 354, 354, 370, 370, 380, 380, 395, 395, 480, 480, 498, 498, 699, 699, 720, 720, 725, 725, 829, 829, 898, 898, 935, 935]}}, "density_of_states": {"bin_width_cm-1": 50, "percent_of_modes": [5, 10, 13, 12, 1, 8, 8, 14, 0, 7, 1, 0, 0, 3, 8, 0, 1, 5, 5]}, "mean_frequency_cm-1": 361, "mean_frequency_by_element_cm-1": {"Hf": 152, "Se": 262, "O": 429}, "debye_temperature_of_the_mean_frequency_K": 692, "widest_gap_cm-1": 170, "branch_groups": [{"branches": 22, "range_cm-1": [0, 215], "kinetic_energy_percent": {"O": 46, "Se": 32, "Hf": 22}}, {"branches": 16, "range_cm-1": [249, 398], "kinetic_energy_percent": {"O": 77, "Se": 17}}, {"branches": 4, "range_cm-1": [473, 512], "kinetic_energy_percent": {"O": 77, "Se": 21}}, {"branches": 6, "range_cm-1": [682, 737], "kinetic_energy_percent": {"O": 85, "Se": 15}}, {"branches": 6, "range_cm-1": [786, 938], "kinetic_energy_percent": {"O": 91}}], "zero_point_energy_meV_per_atom": 67.1, "vibrational_free_energy_meV_per_atom": {"50 K": 67, "100 K": 64, "200 K": 51, "298 K": 31, "600 K": -68, "1000 K": -253}, "vibrational_entropy_J_per_K_mol_atoms": {"50 K": 3.0, "100 K": 7.8, "200 K": 16.5, "298 K": 23.4, "600 K": 38.1, "1000 K": 50.2}, "isochoric_heat_capacity_J_per_K_mol_atoms": {"50 K": 4.7, "100 K": 9.5, "200 K": 15.5, "298 K": 18.9, "600 K": 22.8, "1000 K": 24.1}, "isochoric_specific_heat_at_298_K_J_per_g_K": 0.392, "mean_on_site_force_constant_N_per_m": {"Hf": 366, "Se": 562, "O": 244}, "rms_displacement_along_one_axis_at_298_K_Å": null, "rms_displacement_along_one_axis_at_0_K_Å": null, "rms_displacement_by_axis_at_298_K_Å": null}, "structure": {"cell": {"a": 4.967, "b": 8.664, "c": 7.013, "beta": 110.53}, "sites": [["Hf", "2a", 0, 0, 0], ["Se", "4e", 0.351, 0.1337, 0.6651], ["O", "4e", 0.106, 0.0431, 0.7436], ["O", "4e", 0.241, 0.1802, 0.16], ["O", "4e", 0.3576, 0.6428, 0.6167]], "relaxed_in": "r²SCAN", "starting_structure": "a guess, made by putting other elements into another crystal's structure, and relaxing or resizing it with learned potentials"}, "ground_state": {"method": "r²SCAN", "program": "dft", "energy_above_hull_meV_per_atom": 0, "magnetic_order": "none"}, "notes_on_the_results": {"notes": ["No mode is imaginary at the wavevectors that were calculated. Between them the interpolation dips to 20i cm⁻¹ in a few modes, which is probably its own error. Calculated directly at q = (1/6, 0, −1/3), where it gave 20i, the lowest mode is 29 cm⁻¹.", "The optical frequencies at Γ are without the shift of the longitudinal modes, which takes none above the highest.", "The zone's boundary is listed only where a wave doubles the cell. The softest mode there has 43% of its kinetic energy on Hf, 30% on O and 27% on Se. O moves furthest.", "The displacements are unsettled and may be far off, and the sums at 50 to 200 K are less sure than the rest, since they rest on the longest waves, which the interpolation makes too soft."]}, "run_times": {"this_property": ["r²SCAN single point, 32 runs (18 atoms): from 18 s (48 k-points) to 29 s (54 k-points) on 4 vCPUs (AMD EPYC), summing to 13 min.", "r²SCAN single point, 115 runs: from 15 s (36 atoms, 24 k-points) to 62 s (108 atoms, 9 k-points) on 16 vCPUs (AMD EPYC), summing to 44 min.", "r²SCAN DFPT permittivity and Born charges with their ground state (18 atoms, 40 k-points, further k-points of its own for the field's response): 16 s on 16 vCPUs (AMD EPYC).", "phonopy, phonon spectrum and thermal properties from given force constants (18 atoms): 6 s on 4 vCPUs (AMD EPYC).", "phonopy, phonon density of states from given force constants (18 atoms): 3 s on 4 vCPUs (AMD EPYC).", "phonopy, phonon dispersion from given force constants (18 atoms): 2 s on 4 vCPUs (AMD EPYC).", "Together these used 13 vCPU-hours."]}}